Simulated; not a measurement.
{"material": "Fm-3m Pd(100) on Pa-3 MgTe₂(100)", "family": "metals on semiconductors and insulators", "design": {"substrate": "MgTe2", "film": "Pd", "fit": 1}, "method": "One abrupt interface between two stoichiometric slabs in vacuum, at 0 K, with the film strained to the substrate. Indices are on the axes of each space group's standard setting. Each crystal was relaxed beforehand in r²SCAN+rVV10 in VASP. The learned potential PET-MAD ranked its faces and endings, and with D3 chose the arrangement, and but for magnetic metals and some other magnets set the film's thinning and inner displacements and each slab's far face, which DFT holds as they are. r²SCAN+rVV10 in our DFT code (PAW, 480 eV, dipole correction) relaxed up to 6 Å on each side of the interface, and the same atoms of each slab alone, for up to three pairs of endings. The values are those of the pair with the highest work of separation less the cost of its two cuts, which is the potential's less what the bare slabs gain in DFT. Band edges are those of the unstrained bulk crystals in HSE06, plus any spin–orbit shift from r²SCAN in VASP, lined up by the atoms' potentials in each slab's middle, and followed to the interface along any field there.", "check_against_measurements": {"summary": "The barriers were compared with published measurements on 249 pairs, whatever face was measured and with a pair's two barriers related by its measured gap, and were 0.45 eV off for electrons and 0.53 for holes (root mean square), with the largest misses on wide gaps. Their differences between two substrates under one metal beat predicting none, though for electrons only narrowly without the gaps of over 5 eV, but those between two metals on one substrate didn't: they were 0.44 eV off against 0.38, though 70% of those measured at 0.2 eV or more had the right sign. The works were compared with those of 62 pairs, mostly from liquid drops on ceramics or glass and then raised by 28% (the median by which the solid metals' calculated surface energies exceed their liquids' measured surface tensions), and were 0.76 J/m² too high on average, most of all on nitrides, SiC and diamond, and their differences were worse than predicting none (1.04 against 0.54 J/m²). The dipole is unchecked. Where two metals' barriers were calculated to differ by 0.65 eV or more, the measured difference was typically a third of that, so a ranking of metals is the calculation's, and may not hold in real contacts. The 25 electron barriers that were calculated at 0.6 eV or less, with 1.5 eV or more for holes, were 0.5 eV too low on average. About a fifth of the library was added after this comparison: most of its magnets, ordered alloys and semimetals, every crystal of over 24 atoms, and those with Pr, Nd or a noble gas. Eleven electron barriers with those metals, seven of them Cr's, were then 0.77 eV off, or 0.43 without Cr on BN, which was 2.2 eV too low. Three more were stopped unfinished.", "properties": {"electron barrier": {"bar": "missed, with an error in a change of substrate of 0.63 eV, against a bar of 0.40 and 1.31 for predicting no change", "least_change_taken_as_resolved": "0.65 eV"}, "hole barrier": {"bar": "missed, with an error in a change of substrate of 0.80 eV, against a bar of 0.40 and 1.71 for predicting no change", "least_change_taken_as_resolved": "0.8 eV"}}, "failed": {"a barrier's change between two metals on one substrate": "an error of 0.44 eV, against a bar of 0.40 and 0.38 for predicting no change", "work of separation": "an error in a change of 1.04 J/m², against a bar of 0.45 and 0.54 for predicting no change"}}, "known_limit": "Against measurements of liquid metals on crystals with a gap, this method's works of separation did worse than predicting no change. They are those of ideal, clean faces, and can be many times the measured ones, above all on diamond, SiC and nitrides.", "warnings": ["Nothing tests how far the two crystals would react in time, or whether this interface could be grown. Other faces, endings or oxygen contents can give very different values."], "caution": "Some of these results are doubtful; see the notes after them.", "substrate": {"formula": "MgTe2", "space_group": "Pa-3", "lattice_lengths_A": [7.043, 7.043, 7.043], "face": "(100)", "cells_in_the_ending": 1, "outer_planes_before_relaxing": "Te₂, Mg₂ at 0.8 Å, Te₂ at 1.6 Å", "on_the_relaxed_bare_face": "each element's outermost atom lies at a depth of 0.0 Å for Te and 1.1 Å for Mg", "hse06_gap_eV": 1.74, "r2scan_rvv10_gap_without_spin_orbit_coupling_eV": 1.33, "spin_orbit_coupling_included": true, "bare_ionisation_energy_eV": 5.52, "bare_electron_affinity_eV": 3.78}, "film": {"formula": "Pd", "space_group": "Fm-3m", "lattice_lengths_A": [3.897, 3.897, 3.897], "face": "(100)", "cells_in_the_ending": 1, "outer_planes_before_relaxing": "Pd, Pd at 1.9 Å", "note": "The lattice lengths are the unstrained crystal's, and the bare levels the strained film's.", "bare_work_function_eV": 5.18}, "fit": "13 cells of Pd(100) on 2 of MgTe₂(100), with [05-1] along [011], in 99.2 Å² and 162 atoms; the film is strained by +0.2% and +0.2% in the plane and −0.3% along its normal", "values": {"electron_barrier_eV": 1.2, "hole_barrier_eV": 0.55, "work_of_separation_J_per_m2": 2.03, "shortest_distance_across_A": 2.5, "interface_dipole_eV": 0.21}, "standard_errors": {}, "definitions": {"electron_barrier_eV": "The substrate's conduction edge less the Fermi level.", "hole_barrier_eV": "The Fermi level less the substrate's valence edge.", "work_of_separation_J_per_m2": "The energy to part the interface into two relaxed slabs, with the film still strained.", "shortest_distance_across_A": "The shortest distance between an atom of the substrate and one of the film.", "interface_dipole_eV": "How far joining raises the film's levels against the substrate's, from where a common vacuum level puts them."}, "search": ["the learned potential PET-MAD, with D3's dispersion, relaxed 32 placings, and has a work of separation of 2.09 J/m² for this one", "MgTe₂ ends, before relaxing and in one cell of its face, in Te₂, Mg₂ at 0.8 Å, Te₂ at 1.6 Å"], "other_endings": [], "bonding": "shortest distance across 2.50 Å (Pd–Te, the film's atom first); contacts within 1.17 times their covalent radii and 0.7 Å of both atoms' shortest: Pd–Te 19.2 per nm² at 2.50–2.95 Å, Pd–Mg 16.1 per nm² at 2.62–3.15 Å", "structure": {"cell_A": [[7.043, 7.043, 0.0], [-7.043, 7.043, 0.0], [0.0, 0.0, 48.0]], "symbols": "Te Te Mg Mg Te Te Te Te Mg Mg Te Te Te Te Mg Mg Te Te Te Te Mg Mg Te Te Te Te Mg Mg Te Te Te Te Mg Mg Te Te Te Te Mg Mg Te Te Te Te Mg Mg Te Te Te Te Mg Mg Te Te Te Te Mg Mg Te Te Te Te Mg Mg Te Te Te Te Mg Mg Te Te Te Te Mg Mg Te Te Te Te Mg Mg Te Te Pd Pd Pd Pd Pd Pd Pd Pd Pd Pd Pd Pd Pd Pd Pd Pd Pd Pd Pd Pd Pd Pd Pd Pd Pd Pd Pd Pd Pd Pd Pd Pd Pd Pd Pd Pd Pd Pd Pd Pd Pd Pd Pd Pd Pd Pd Pd Pd Pd Pd Pd Pd Pd Pd Pd Pd Pd Pd Pd Pd Pd Pd Pd Pd Pd Pd Pd Pd Pd Pd Pd Pd Pd Pd Pd Pd Pd Pd", "substrate_atoms": 84, "positions_from_the_learned_potential_A": [[4.35, 6.11, 6.85], [-0.82, 9.63, 6.84], [6.91, 7.02, 7.92], [-3.38, 10.53, 7.92], [-4.32, 7.76, 8.37], [0.8, 4.24, 8.37], [4.34, 4.35, 10.51], [-0.83, 7.88, 10.51], [0.04, 3.55, 11.19], [-3.57, 7.07, 11.19], [2.72, 2.72, 12.03], [0.8, 6.25, 12.03], [4.32, 6.25, 13.96], [-0.8, 9.77, 13.96], [0.0, 0.0, 14.76], [3.52, 3.52, 14.76], [-4.32, 7.84, 15.55], [0.8, 4.32, 15.55], [4.32, 4.32, 17.48], [-0.8, 7.84, 17.48], [0.0, 3.52, 18.28], [-3.52, 7.04, 18.28], [2.72, 2.72, 19.08], [0.8, 6.25, 19.08], [4.32, 6.25, 21.0], [-0.8, 9.77, 21.0], [0.0, 0.0, 21.8], [3.52, 3.52, 21.8], [-4.32, 7.84, 22.6], [0.8, 4.32, 22.6], [4.32, 4.32, 24.52], [-0.8, 7.84, 24.52], [0.04, 3.51, 25.3], [-3.55, 7.07, 25.3], [-4.28, 9.77, 26.16], [0.79, 6.25, 26.15], [4.67, 6.59, 27.84], [-1.14, 8.95, 29.58], [-0.34, 0.8, 29.46], [-2.04, 11.78, 29.75], [-4.25, 8.04, 29.56], [2.02, 4.2, 29.78], [-2.69, 6.11, 6.85], [-0.82, 2.59, 6.84], [-0.14, 7.02, 7.92], [-3.38, 3.49, 7.92], [2.73, 7.76, 8.37], [0.8, 11.29, 8.37], [-2.7, 4.35, 10.51], [-0.83, 0.83, 10.51], [0.04, 10.59, 11.19], [3.48, 7.07, 11.19], [2.72, 9.77, 12.03], [-6.25, 6.25, 12.03], [-2.72, 6.25, 13.96], [-0.8, 2.72, 13.96], [0.0, 7.04, 14.76], [-3.52, 3.52, 14.76], [2.72, 7.84, 15.55], [0.8, 11.36, 15.55], [-2.72, 4.32, 17.48], [6.25, 7.84, 17.48], [0.0, 10.56, 18.28], [3.52, 7.04, 18.28], [2.72, 9.77, 19.08], [-6.25, 6.25, 19.08], [-2.72, 6.25, 21.0], [-0.8, 2.72, 21.0], [0.0, 7.04, 21.8], [-3.52, 3.52, 21.8], [2.72, 7.84, 22.6], [0.8, 11.36, 22.6], [-2.72, 4.32, 24.52], [6.25, 7.84, 24.52], [0.06, 10.59, 25.18], [3.47, 7.06, 25.26], [2.7, 9.76, 26.17], [0.75, 13.29, 26.16], [-3.06, 5.94, 27.93], [-0.68, 3.14, 28.09], [-0.77, 5.79, 29.47], [-3.15, 3.25, 29.46], [2.32, 7.53, 29.41], [0.92, 12.03, 29.73], [4.5, 7.36, 41.16], [6.12, 6.27, 39.24], [4.5, 7.36, 37.32], [6.12, 6.25, 35.39], [4.52, 7.34, 33.46], [6.09, 6.31, 31.49], [-0.38, 3.57, 41.16], [1.25, 2.48, 39.24], [-0.38, 3.57, 37.32], [1.27, 2.48, 35.4], [-0.39, 3.55, 33.53], [1.17, 2.41, 31.46], [3.96, 10.07, 41.16], [-1.46, 1.94, 39.24], [3.96, 10.07, 37.32], [-1.45, 1.93, 35.42], [3.95, 10.08, 33.54], [-1.46, 1.99, 31.53], [1.79, 6.82, 41.16], [3.41, 5.73, 39.24], [1.79, 6.82, 37.32], [3.42, 5.72, 35.38], [1.79, 6.84, 33.49], [3.33, 5.84, 31.41], [-0.92, 6.28, 41.16], [0.71, 5.19, 39.24], [-0.92, 6.28, 37.32], [0.72, 5.19, 35.39], [-0.93, 6.32, 33.46], [0.6, 5.17, 31.63], [-3.63, 5.73, 41.16], [-2.0, 4.65, 39.24], [-3.63, 5.73, 37.32], [-2.0, 4.68, 35.42], [-3.6, 5.77, 33.47], [-2.01, 4.62, 31.56], [0.71, 12.23, 41.16], [2.33, 11.15, 39.24], [0.71, 12.23, 37.32], [2.31, 11.17, 35.4], [0.69, 12.22, 33.45], [2.44, 11.13, 31.57], [1.25, 9.53, 41.16], [2.87, 8.44, 39.24], [1.25, 9.53, 37.32], [2.88, 8.43, 35.41], [1.24, 9.51, 33.49], [3.0, 8.58, 31.57], [-1.46, 8.98, 41.16], [0.16, 7.9, 39.24], [-1.46, 8.98, 37.32], [0.15, 7.91, 35.4], [-1.46, 8.99, 33.38], [0.35, 7.81, 31.36], [-4.17, 8.44, 41.16], [-2.55, 7.36, 39.24], [-4.17, 8.44, 37.32], [-2.55, 7.39, 35.39], [-4.15, 8.42, 33.42], [-2.45, 7.31, 31.34], [0.16, 0.86, 41.16], [-5.25, 6.82, 39.24], [0.16, 0.86, 37.32], [-5.25, 6.82, 35.39], [0.17, 0.86, 33.48], [-5.29, 6.77, 31.49], [-2.0, 11.69, 41.16], [-0.38, 10.61, 39.24], [-2.0, 11.69, 37.32], [-0.4, 10.61, 35.38], [-2.04, 11.68, 33.39], [-0.34, 10.58, 31.47], [2.33, 4.11, 41.16], [-3.09, 10.07, 39.24], [2.33, 4.11, 37.32], [-3.08, 10.07, 35.37], [2.36, 4.08, 33.43], [-3.14, 10.03, 31.33]], "relaxed_positions_A": [[4.35, 6.11, 6.85], [-0.82, 9.63, 6.84], [6.91, 7.02, 7.92], [-3.38, 10.53, 7.92], [-4.32, 7.76, 8.37], [0.8, 4.24, 8.37], [4.34, 4.35, 10.51], [-0.83, 7.88, 10.51], [0.04, 3.55, 11.19], [-3.57, 7.07, 11.19], [2.72, 2.72, 12.03], [0.8, 6.25, 12.03], [4.32, 6.25, 13.96], [-0.8, 9.77, 13.96], [0.0, 0.0, 14.76], [3.52, 3.52, 14.76], [-4.32, 7.84, 15.55], [0.8, 4.32, 15.55], [4.32, 4.32, 17.48], [-0.8, 7.84, 17.48], [0.0, 3.52, 18.28], [-3.52, 7.04, 18.28], [2.72, 2.72, 19.08], [0.8, 6.25, 19.08], [4.32, 6.25, 21.0], [-0.8, 9.77, 21.0], [0.0, 0.0, 21.8], [3.52, 3.52, 21.8], [-4.32, 7.84, 22.6], [0.8, 4.32, 22.6], [4.32, 4.32, 24.52], [-0.8, 7.84, 24.52], [0.07, 3.5, 25.28], [-3.55, 7.07, 25.28], [-4.26, 9.78, 26.18], [0.77, 6.25, 26.17], [4.7, 6.55, 27.8], [-1.12, 8.92, 29.66], [-0.37, 0.81, 29.46], [-2.05, 11.73, 29.73], [-4.22, 8.01, 29.56], [2.02, 4.2, 29.82], [-2.69, 6.11, 6.85], [-0.82, 2.59, 6.84], [-0.14, 7.02, 7.92], [-3.38, 3.49, 7.92], [2.73, 7.76, 8.37], [0.8, 11.29, 8.37], [-2.7, 4.35, 10.51], [-0.83, 0.83, 10.51], [0.04, 10.59, 11.19], [3.48, 7.07, 11.19], [2.72, 9.77, 12.03], [-6.25, 6.25, 12.03], [-2.72, 6.25, 13.96], [-0.8, 2.72, 13.96], [0.0, 7.04, 14.76], [-3.52, 3.52, 14.76], [2.72, 7.84, 15.55], [0.8, 11.36, 15.55], [-2.72, 4.32, 17.48], [6.25, 7.84, 17.48], [0.0, 10.56, 18.28], [3.52, 7.04, 18.28], [2.72, 9.77, 19.08], [-6.25, 6.25, 19.08], [-2.72, 6.25, 21.0], [-0.8, 2.72, 21.0], [0.0, 7.04, 21.8], [-3.52, 3.52, 21.8], [2.72, 7.84, 22.6], [0.8, 11.36, 22.6], [-2.72, 4.32, 24.52], [6.25, 7.84, 24.52], [0.06, 10.58, 25.17], [3.46, 7.05, 25.23], [2.71, 9.74, 26.17], [0.74, 13.3, 26.17], [-3.06, 5.93, 27.93], [-0.68, 3.12, 28.05], [-0.71, 5.75, 29.4], [-3.15, 3.28, 29.43], [2.41, 7.46, 29.42], [0.87, 12.07, 29.84], [4.5, 7.36, 41.22], [6.13, 6.27, 39.31], [4.5, 7.36, 37.39], [6.12, 6.26, 35.45], [4.52, 7.34, 33.49], [6.08, 6.31, 31.52], [-0.37, 3.57, 41.22], [1.25, 2.48, 39.31], [-0.37, 3.57, 37.39], [1.28, 2.48, 35.46], [-0.39, 3.55, 33.57], [1.16, 2.43, 31.51], [3.96, 10.07, 41.22], [-1.46, 1.94, 39.31], [3.96, 10.07, 37.39], [-1.46, 1.93, 35.48], [3.96, 10.08, 33.57], [-1.45, 1.98, 31.54], [1.79, 6.82, 41.22], [3.42, 5.73, 39.31], [1.8, 6.82, 37.39], [3.42, 5.72, 35.44], [1.8, 6.83, 33.52], [3.34, 5.82, 31.45], [-0.91, 6.28, 41.22], [0.71, 5.19, 39.31], [-0.91, 6.28, 37.39], [0.72, 5.19, 35.45], [-0.92, 6.3, 33.5], [0.59, 5.17, 31.65], [-3.62, 5.73, 41.22], [-2.0, 4.65, 39.31], [-3.62, 5.73, 37.39], [-2.0, 4.67, 35.48], [-3.58, 5.77, 33.5], [-2.0, 4.6, 31.54], [0.71, 12.24, 41.22], [2.34, 11.15, 39.31], [0.71, 12.24, 37.39], [2.32, 11.17, 35.46], [0.7, 12.24, 33.49], [2.45, 11.14, 31.6], [1.25, 9.53, 41.22], [2.88, 8.44, 39.31], [1.25, 9.53, 37.39], [2.88, 8.43, 35.47], [1.26, 9.51, 33.53], [3.01, 8.59, 31.58], [-1.46, 8.98, 41.22], [0.17, 7.9, 39.31], [-1.46, 8.98, 37.39], [0.16, 7.91, 35.46], [-1.45, 8.98, 33.44], [0.37, 7.8, 31.43], [-4.16, 8.44, 41.22], [-2.54, 7.36, 39.31], [-4.16, 8.44, 37.39], [-2.54, 7.38, 35.46], [-4.15, 8.41, 33.46], [-2.42, 7.29, 31.36], [0.17, 0.86, 41.22], [-5.25, 6.82, 39.31], [0.17, 0.86, 37.39], [-5.25, 6.82, 35.45], [0.16, 0.87, 33.53], [-5.29, 6.8, 31.54], [-2.0, 11.69, 41.22], [-0.37, 10.61, 39.31], [-2.0, 11.69, 37.39], [-0.39, 10.61, 35.43], [-2.04, 11.68, 33.45], [-0.35, 10.57, 31.55], [2.34, 4.11, 41.22], [-3.08, 10.07, 39.31], [2.34, 4.11, 37.39], [-3.07, 10.06, 35.43], [2.36, 4.07, 33.47], [-3.14, 10.0, 31.36]], "largest_force_eV_per_A": 0.018}, "notes_on_the_results": {"warnings": ["The joined cell has rearranged, moving an atom of Mg in MgTe₂ by 2.1 Å, and another search could end elsewhere."]}, "run_times": ["structure search with the learned potential PET-MAD and D3 (162 atoms): 273 s on 16 vCPUs (Intel Xeon).", "r²SCAN+rVV10 potentials and edges of a bulk crystal in our DFT code (12 atoms): 6 s on 16 vCPUs (AMD EPYC).", "HSE06 band edges of a bulk crystal in our DFT code (12 atoms): 18 s on 16 vCPUs (AMD EPYC).", "r²SCAN+rVV10 relaxation of a slab in our DFT code, 3 runs (78 to 162 atoms): 35 to 456 s each on 16 vCPUs (AMD EPYC).", "r²SCAN+rVV10 single point of a slab in our DFT code (162 atoms): 355 s on 60 vCPUs (Intel Xeon).", "r²SCAN+rVV10 single point of a slab in our DFT code, 2 runs (78 to 84 atoms): 101 to 140 s each on 16 vCPUs (AMD EPYC)."]}